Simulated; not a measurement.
{"formula": "FrBrCl", "space_group": "I4/mmm", "property": "band gap", "method": {"name": "HSE06, without phonons or spin–orbit coupling, but for the values that name the coupling", "program": "dft", "known_error": "In our tests on 150 semiconductors to which it gave 1 to 4 eV, HSE06 missed the measured gap by 0.3 eV on average, and was up to about 1 eV too narrow in ionic ones."}, "notes": ["The change that spin–orbit coupling makes to the gap is from HSE06 made self-consistent with it.", "Coordinates of k are in the reciprocal axes of the conventional cell.", "The remaining notes are on the crystal's structure and ground state.", "Nearly all the compounds of Fr from which the hull is built are copies of like elements' compounds, so a missing competing phase is likelier than usual."], "values": {"band_gap_eV": 3.29, "gap_type": "direct", "valence_top_at": "zone-boundary point k = (0, 0, 1)", "conduction_bottom_at": "zone-boundary point k = (0, 0, 1)", "least_direct_gap_eV": 3.29, "band_gap_with_spin_orbit_eV": 3.26, "least_direct_gap_with_spin_orbit_eV": 3.26}, "structure": {"cell": {"a": 4.824, "c": 21.459}, "sites": [["Fr", "4e", 0, 0, 0.1498], ["Br", "4e", 0, 0, 0.4429], ["Cl", "4e", 0, 0, 0.3113]], "relaxed_in": "r²SCAN+rVV10", "starting_structure": "a guess, made by putting other elements into another crystal's structure, with its cell estimated from like compounds, by learned potentials and a fit to DFT's volumes"}, "ground_state": {"method": "r²SCAN+rVV10", "program": "dft", "energy_above_hull_meV_per_atom": 23, "band_gap_eV": 2.65, "band_gap_with_spin_orbit_eV": 2.62, "magnetic_order": "none"}, "notes_on_the_results": {"notes": ["The remaining notes are on the crystal's structure and ground state.", "The crystal's relaxation began in space group C2/m with 6 atoms in the primitive cell, and ended within 0.03 Å of the higher symmetry of space group I4/mmm."]}, "run_times": {"this_property": ["HSE06 single point with band energies, 2 runs (6 atoms): 10 s (20 k-points, bands at 2 k-points) and 36 s (60 k-points, bands at 4 k-points) on 16 vCPUs (Intel Xeon).", "HSE06+SOC single point with band energies (6 atoms, 20 k-points, bands at 2 k-points): 7.0 min on 32 vCPUs (Intel Xeon).", "Together these used 4.0 vCPU-hours."]}}